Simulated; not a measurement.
{"formula": "Ti4Pd2N", "space_group": "Fd-3m", "property": "Bader charges", "method": {"name": "r²SCAN, with Bader's analysis of the density", "program": "our DFT code", "known_error": "In our tests on over 100 crystals, our DFT code's and VASP's mean charges of an element differed by 0.01 e in the median, and by about 0.3 e at most, in perchlorates, where our DFT code's match a calculation with all the electrons."}, "notes": ["Sites are numbered by element in the order of the structure's list, and are given only where an element's atoms differ by 0.05 e or more.", "A Bader charge is not an oxidation state: in a salt it's usually smaller, and in an alloy it also counts how the atoms share the space.", "Our own script averages the atoms' charges, and gives any maximum of the density on a bond between two like atoms of a non-metal or metalloid to those atoms.", "Electrons between the atoms, as in an electride, count as an atom's unless the density has a maximum there."], "caution": "The crystal's structure or ground state is in some doubt; see the notes after the results.", "structure": {"origin_choice": 2, "cell": {"a": 11.654}, "sites": [["Ti", "16c", 0, 0, 0], ["Ti", "48f", 0.4467, 0.125, 0.125], ["Pd", "32e", 0.2134, 0.2134, 0.2134], ["N", "16d", 0.5, 0.5, 0.5]], "relaxed_in": "r²SCAN", "starting_structure": "a guess, made by putting other elements into another crystal's structure, and relaxing or resizing it with learned potentials"}, "values": {"mean_charges_e": {"Ti": 1.38, "Pd": -1.82, "N": -1.88}, "charges_of_unlike_sites_e": {"Ti1": 1.34, "Ti2": 1.39}, "mean_basin_volumes_Å3": {"Ti": 10.5, "Pd": 22.4, "N": 12.1}}, "ground_state": {"method": "r²SCAN", "program": "our DFT code", "energy_above_hull_meV_per_atom": 15, "magnetic_order": "ferromagnetic", "kind_of_order_is_decided_in_this_method": false}, "notes_on_the_results": {"notes": ["The remaining notes are on the crystal's structure and ground state.", "The magnetic order is undecided, since the lowest states are too close to rank with confidence. DFT often gives a metal weak moments that the real one lacks, so this one's may not be real."]}, "run_times": {"this_property": ["Our DFT code, r²SCAN single point with Bader charges (28 atoms, 6×6×6 k-mesh, spin-polarised): 46 s on 16 vCPUs (Intel Xeon)."]}}